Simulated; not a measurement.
{"formula": "Ra2Ti6O11N2", "space_group": "Cm", "property": "orbital make-up of the electronic states", "method": {"name": "r²SCAN, with Löwdin's projections of the states", "program": "our DFT code", "known_error": "In our tests on 61 crystals, our DFT code and VASP agreed within 0.05 eV on a centre and 1 point on a share nine times in ten, but another choice of orbitals often changes a share by 10 to 60% of itself, and typically moves a centre by 0.1 eV, or by 0.3 for an early metal's d and 0.7 for a metal's p."}, "notes": ["Our DFT code projects the states on free atoms' orbitals, made orthogonal by Löwdin's method, and our own script averages over energy, so counts and shares are approximate.", "A shell's centre is the mean energy of the middle 80% of its filled states, over all its element's atoms, and its marks are the means around their 10% and 90% points. Its count includes its share of the bonds, so a formally empty shell has one too.", "What a shell has below the lowest energy that is counted, as in the 2s bands of N, O and F, is left out, so its count can be short.", "Energies are from the valence-band top, and states are counted down to −12 eV. A shell may have gaps between its marks, so its centre is a mean and needn't be a level. Weight in a distant band can pull a mark far out, and the centre too.", "The shares of the highest filled and the lowest empty state are means over any states that are degenerate with them. Those within 0.3 eV can differ, since a flatter band nearby can outweigh that state.", "The rest of the states lies in shells that aren't named, such as most elements' outer s, or in no orbital, as between the atoms. Most metals' empty p shells aren't projected on, so their neighbours' counts and shares take in part of that weight.", "The empty d shell of Ra is projected on for the shares, and not for the counts.", "The d shell of Ra is wide enough to take in part of the neighbours' states, so its weight in the filled states can be too high.", "The values leave out spin–orbit coupling.", "The remaining notes are on the crystal's structure and ground state.", "Nearly all the compounds of Ra from which the hull is built are copies of like elements' compounds, so a missing competing phase is likelier than usual.", "The gap in r²SCAN is typically 20 to 30% too narrow, by our tests."], "caution": "The crystal's structure or ground state is in some doubt; see the notes after the results.", "structure": {"cell": {"a": 15.481, "b": 3.947, "c": 9.108, "beta": 98.67}, "sites": [["Ra", "2a", 0, 0, 0], ["Ra", "2a", 0.0955, 0, 0.5336], ["Ti", "2a", 0.3068, 0, 0.9921], ["Ti", "2a", 0.3709, 0, 0.3268], ["Ti", "2a", 0.4294, 0, 0.6717], ["Ti", "2a", 0.6772, 0, 0.8651], ["Ti", "2a", 0.7209, 0, 0.2022], ["Ti", "2a", 0.7886, 0, 0.5264], ["O", "2a", 0.1828, 0, 0.871], ["O", "2a", 0.2455, 0, 0.1904], ["O", "2a", 0.3045, 0, 0.5289], ["O", "2a", 0.379, 0, 0.8503], ["O", "2a", 0.4113, 0, 0.1469], ["O", "2a", 0.4679, 0, 0.4713], ["O", "2a", 0.5417, 0, 0.7624], ["O", "2a", 0.6222, 0, 0.0558], ["O", "2a", 0.6766, 0, 0.3795], ["O", "2a", 0.7104, 0, 0.6724], ["O", "2a", 0.9078, 0, 0.6532], ["N", "2a", 0.785, 0, 0.9979], ["N", "2a", 0.8404, 0, 0.3398]], "relaxed_in": "r²SCAN", "starting_structure": "a guess, made by putting other elements into another crystal's structure, with its cell estimated from like compounds, by learned potentials and a fit to DFT's volumes"}, "values": {"filled_shells": {"Ti 3d": {"electrons_per_atom": 2.0, "centre_eV": -3.32, "lower_mark_eV": -4.7, "upper_mark_eV": -1.4}, "O 2p": {"electrons_per_atom": 5.0, "centre_eV": -2.84, "lower_mark_eV": -4.6, "upper_mark_eV": -1.1}, "N 2p": {"electrons_per_atom": 4.1, "centre_eV": -1.73, "lower_mark_eV": -4.1, "upper_mark_eV": -0.2}}, "shares_within_0.3_eV_of_the_valence_band_top_percent": {"N 2p": 50, "O 2p": 38, "Ti 3d": 7, "Ra 6d": 1, "the rest": 4}, "shares_within_0.3_eV_of_the_conduction_band_bottom_percent": {"Ti 3d": 89, "O 2p": 7, "N 2p": 2, "Ra 6d": 1, "the rest": 1}, "shares_of_the_highest_filled_state_percent": {"N 2p": 48, "O 2p": 42, "Ti 3d": 6, "Ra 6d": 1, "the rest": 4}, "shares_of_the_lowest_empty_state_percent": {"Ti 3d": 90, "O 2p": 7, "N 2p": 1, "the rest": 1}}, "ground_state": {"method": "r²SCAN", "program": "our DFT code", "energy_above_hull_meV_per_atom": 14, "magnetic_order": "none"}, "notes_on_the_results": {"notes": ["The remaining notes are on the crystal's structure and ground state.", "The crystal's relaxation moved far from the starting structure."]}, "run_times": {"this_property": ["Our DFT code, r²SCAN single point with density of states, 2 runs (21 atoms, 147 k-points, 1,350-point k-mesh for the density of states): 4.5 to 4.8 min each on 16 vCPUs (Intel Xeon).", "Of these, the runs added for the analysis of the shells (methods run: r²SCAN) used 72 vCPU-minutes.", "Of these, the runs added for the analysis of the band edges (methods run: r²SCAN) used 77 vCPU-minutes.", "A calculation may also rest on runs that weren't added for it."]}}